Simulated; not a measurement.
{"formula": "HfAl", "space_group": "Cmcm", "property": "plasma frequency and Fermi velocity", "method": {"name": "r²SCAN", "program": "The DFT code and BoltzTraP2 26.3.1", "known_error": "In our tests on 28 metals, its plasma frequencies missed the measured ones by 13% in the median and were mostly too high, most of all in the magnets Fe and FeSn, at 1.7 and 2.6 times the measured."}, "notes": ["BoltzTraP2 interpolated the bands from 1197 irreducible k-points. The sums over the Fermi surface are at 300 K, without spin–orbit coupling. The plasma frequency is Drude's, unscreened. All electrons are taken to have one mean free path λ, which isn't calculated. Correlations that make electrons heavier are left out.", "The remaining notes are on the crystal's structure and ground state.", "A crystal with this formula and space group has been made, but this one began from another, predicted structure, and needn't have the same arrangement of atoms."], "caution": "The crystal's structure or ground state is in some doubt; see the notes after the results.", "structure": {"cell": {"a": 3.25, "b": 10.818, "c": 4.272}, "sites": [["Hf", "4c", 0, 0.1627, 0.25], ["Al", "4c", 0, 0.4298, 0.25]], "relaxed_in": "r²SCAN", "starting_structure": "a guess, made by putting other elements into a known structure and scaling its cell"}, "values": {"plasma_frequency_eV": 4.83, "rms_fermi_velocity_1e5_m_per_s": 5.74, "resistivity_times_mean_free_path_1e-16_ohm_m2": 12.7, "lowest_plasma_frequency_eV": 3.6, "highest_plasma_frequency_eV": 6.51, "resistivity_times_mean_free_path_along_best_axis_1e-16_ohm_m2": 7.11, "resistivity_times_mean_free_path_along_worst_axis_1e-16_ohm_m2": 21.1}, "ground_state": {"method": "r²SCAN", "program": "dft", "energy_above_hull_meV_per_atom": 20, "magnetic_order": "none"}, "notes_on_the_results": {"notes": ["The plasma frequency is 6.51 eV along a, 3.82 along c and 3.60 along b, with a root mean square of 4.83. On their own k-mesh, these sums have 0.51 states per eV and atom at the Fermi level.", "The resistivity times λ is 7.11 × 10⁻¹⁶ Ω m² along a, 20.5 along c and 21.1 along b, with a harmonic mean of 12.7.", "The remaining notes are on the crystal's structure and ground state.", "The crystal's relaxation moved far from the starting structure.", "Learned potentials relaxed some other structures of this formula and put them higher, and DFT didn't calculate them, so one may still be lower."]}, "run_times": {"this_property": ["r²SCAN single point with band energies, 4 runs (4 atoms, 576 k-points): from 12 s (bands at 192 k-points) to 17 s (bands at 320 k-points) on 4 vCPUs (AMD EPYC), summing to 59 s.", "r²SCAN single point with band energies (4 atoms, 576 k-points, bands at 1,197 k-points): 15 s on 16 vCPUs (AMD EPYC).", "BoltzTraP2, band interpolation and Boltzmann transport, 3 runs (4 atoms, 5 bands): from 7 s (192 irreducible k-points) to 12 s (1,197 irreducible k-points) on 4 vCPUs (AMD EPYC), summing to 27 s.", "Together these used 9.7 vCPU-minutes."]}}